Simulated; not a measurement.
{"title": "Ordered monolayers of R–COOH (R = octadecyl) on bare Ta(110)", "method": "Plane-wave PAW DFT in VASP 6.6.1, at 0 K with no vibrations. rev-vdW-DF2 relaxed the structures, and r²SCAN+rVV10, optB88-vdW and BEEF-vdW are single points on those. The three vdW-DFs use VASP's recommended PAW datasets at 500 eV, and r²SCAN+rVV10 harder ones at 600 eV. The single points have real-space projectors, a dipole correction and on a metal a finer mesh of k-points than the relaxations. Smearing is Gaussian, of 0.15 eV on a metal and otherwise 0.03, and energies are extrapolated to none. At each density, rigid molecules with extended chains were packed from random starts, the learned potential PET-MAD-S with D3 relaxed and varied the best of those, and DFT relaxed the lowest few. The free molecule is the lowest of up to four conformers, with its chain extended. A second search on the potential began from the lowest arrangements of the heads and their protons that it had found with ethyl tails.", "known_errors": "This kind of calculation missed our marks against measured monolayers, each of which was compared at its measured density, or else at the one with the lowest energy per molecule. For 33 layers the change of work function was off by 0.5 to 0.6 eV (69 to 87%, by the functional), mostly too negative, which is about as poor as guessing one value. Only 8 of those were measured from a clean face, and there rev-vdW-DF2 was off by 0.4 eV (56%). The tilts of 22 were off by 23° (109%), mostly too large. The thicknesses of 13 were off by 18%, and the densities of 18 by 19%, both mostly too small. The energies are unchecked. A second, harder search of 55 random layers found a packing over 0.1 eV lower for 3 of them, by up to 0.3 eV (16%). It moved their changes of work function, which depend strongly on the packing, by about 0.14 eV (12%) on average, and by up to 1.6 eV. Finer k-points moved 16 layers' energies by at most 0.02 eV (0.3% on average). The layer is a perfect crystal with at most three molecules in its cell, on a flat face. So small a cell can space the heads unevenly, which overstates a layer's crowding. A real layer has disordered chains, domains and pinholes, and may rebuild the face, as thiolates do on Cu, Ag and Au by binding adatoms. The search started from the stated form of the head, with acidic protons free to move, so another form may be lower. No barrier to forming the layer, or to its falling apart, was calculated. The energies leave out the entropy that a gas loses on binding, and any solvent, so they don't by themselves say which density forms. ", "face": {"name": "bare Ta(110)", "made": "The slab was cut from the bulk crystal, with 4 atomic layers. The lowest 2 are held at the bulk's places. It keeps the lattice constants of r²SCAN+rVV10, and was relaxed again in each layer's own cell."}, "molecule": {"formula": "C₁₉H₃₈O₂", "smiles": "OC(=O)CCCCCCCCCCCCCCCCCC", "R": "octadecyl"}, "equation": "R–COOH → RCOO* + ½ H₂", "notation": "* marks what is on the face, and a negative energy is downhill from the clean face and the gas. A tilt is from the face's normal, and the thickness runs from the clean face's highest atom to each molecule's highest, both other than H, and is averaged over the cell's molecules. The change of work function is that of the vacuum level over the face, against that under the slab.", "layers": [{"molecules_per_nm²": 5.21, "area_per_molecule_Å²": 19.2, "molecules_in_the_cell": 2, "k_points": "5×9", "energy_of_the_equation_per_molecule_eV": {"rev-vdW-DF2": -4.59, "r²SCAN+rVV10": -4.97, "optB88-vdW": -5.23, "BEEF-vdW": -3.62}, "energy_per_area_in_rev-vdW-DF2_eV_per_nm²": -23.9, "change_of_work_function_eV": {"rev-vdW-DF2": -1.37, "r²SCAN+rVV10": -1.54, "optB88-vdW": -1.29, "BEEF-vdW": -1.27}, "work_function_of_the_clean_slab_eV": {"rev-vdW-DF2": 5.01, "r²SCAN+rVV10": 5.0, "optB88-vdW": 4.99, "BEEF-vdW": 5.01}, "tilt_of_each_tail_degrees": [27, 26], "thickness_Å": 22.5, "gauche_bonds_within_the_cell's_tails": 0, "each_molecule's_bonds_to_the_face_Å": ["O–Ta 2.10, O–Ta 2.18, O–Ta 2.19, O–Ta 2.23, C–Ta 2.30, O–Ta 2.44, C–Ta 2.46, C–Ta 2.81", "O–Ta 2.13, O–Ta 2.13, O–Ta 2.16, O–Ta 2.21, O–Ta 2.26, C–Ta 2.36, C–Ta 2.48, C–Ta 2.70"], "packings_relaxed_with_the_potential": 236, "DFT's_other_packings_above_it_eV_per_molecule": [0.03, 0.1, 0.31], "notes_on_the_results": {"doubts": ["A carboxylate has bent over, and binds through its carbon too, with two single C–O bonds. Its dipole is unlike the upright form's."]}}, {"molecules_per_nm²": 4.35, "area_per_molecule_Å²": 23.0, "molecules_in_the_cell": 1, "k_points": "8×10", "energy_of_the_equation_per_molecule_eV": {"rev-vdW-DF2": -4.74, "r²SCAN+rVV10": -5.11, "optB88-vdW": -5.34, "BEEF-vdW": -4.09}, "energy_per_area_in_rev-vdW-DF2_eV_per_nm²": -20.6, "change_of_work_function_eV": {"rev-vdW-DF2": -1.6, "r²SCAN+rVV10": -1.78, "optB88-vdW": -1.52, "BEEF-vdW": -1.51}, "work_function_of_the_clean_slab_eV": {"rev-vdW-DF2": 5.04, "r²SCAN+rVV10": 5.01, "optB88-vdW": 4.99, "BEEF-vdW": 5.01}, "tilt_of_each_tail_degrees": [37], "thickness_Å": 20.3, "gauche_bonds_within_the_cell's_tails": 0, "each_molecule's_bonds_to_the_face_Å": ["O–Ta 2.13, O–Ta 2.15, O–Ta 2.21, O–Ta 2.22, O–Ta 2.35, C–Ta 2.38, C–Ta 2.41, C–Ta 2.73, O–Ta 2.85"], "packings_relaxed_with_the_potential": 230, "DFT's_other_packings_above_it_eV_per_molecule": [0.0, 0.18], "notes_on_the_results": {"doubts": ["A carboxylate has bent over, and binds through its carbon too, with two single C–O bonds. Its dipole is unlike the upright form's."]}}, {"molecules_per_nm²": 3.72, "area_per_molecule_Å²": 26.8, "molecules_in_the_cell": 2, "k_points": "4×8", "energy_of_the_equation_per_molecule_eV": {"rev-vdW-DF2": -4.99, "r²SCAN+rVV10": -5.4, "optB88-vdW": -5.62, "BEEF-vdW": -4.14}, "energy_per_area_in_rev-vdW-DF2_eV_per_nm²": -18.6, "change_of_work_function_eV": {"rev-vdW-DF2": -1.32, "r²SCAN+rVV10": -1.48, "optB88-vdW": -1.26, "BEEF-vdW": -1.23}, "work_function_of_the_clean_slab_eV": {"rev-vdW-DF2": 5.05, "r²SCAN+rVV10": 5.01, "optB88-vdW": 4.99, "BEEF-vdW": 5.01}, "tilt_of_each_tail_degrees": [51, 49], "thickness_Å": 16.9, "gauche_bonds_within_the_cell's_tails": 0, "each_molecule's_bonds_to_the_face_Å": ["O–Ta 2.11, O–Ta 2.18, O–Ta 2.23, O–Ta 2.25, O–Ta 2.29, C–Ta 2.31, C–Ta 2.41, C–Ta 2.72", "O–Ta 2.09, O–Ta 2.15, O–Ta 2.15, O–Ta 2.19, C–Ta 2.33, C–Ta 2.53, O–Ta 2.87, C–Ta 2.93"], "packings_relaxed_with_the_potential": 238, "DFT's_other_packings_above_it_eV_per_molecule": [0.8], "notes_on_the_results": {"doubts": ["A carboxylate has bent over, and binds through its carbon too, with two single C–O bonds. Its dipole is unlike the upright form's."]}}], "between_the_densities": {"molecules_per_nm²_with_the_lowest_energy_per_molecule": {"rev-vdW-DF2": 3.72, "r²SCAN+rVV10": 3.72, "optB88-vdW": 3.72, "BEEF-vdW": 3.72}, "one_density_is_within_0.05_eV_of_the_lowest_in_every_method": true, "energy_of_each_added_molecule_eV": {"from 3.72 to 4.35 per nm²": {"rev-vdW-DF2": -3.2, "r²SCAN+rVV10": -3.4, "optB88-vdW": -3.7, "BEEF-vdW": -3.8}, "from 4.35 to 5.21 per nm²": {"rev-vdW-DF2": -3.8, "r²SCAN+rVV10": -4.3, "optB88-vdW": -4.7, "BEEF-vdW": -1.3}}, "note": "An added molecule's energy is a small difference between two layers, which magnifies their errors several times."}, "structure_of_one_layer": {"molecules_per_nm²": 4.35, "cell_Å": [[4.754, 2.689, 0.0], [-3.803, 2.689, 0.0], [0.0, 0.0, 54.0]], "atoms_Å": ["Ta 0.95 1.34 1.00 held", "Ta 1.90 2.69 3.33 held", "Ta -1.88 1.35 5.61", "Ta -0.95 2.66 7.95", "Ta 0.00 4.03 1.00 held", "Ta 0.00 0.00 3.33 held", "Ta 0.96 1.34 5.67", "Ta 1.97 2.75 7.89", "Ta -1.90 1.34 1.00 held", "Ta -0.95 2.69 3.33 held", "Ta 0.02 4.03 5.67", "Ta 0.04 0.08 8.01", "O -3.29 5.74 9.45", "C -3.51 4.35 9.76", "O -2.28 3.68 9.39", "C -3.89 4.21 11.21", "C -4.29 2.82 11.69", "C -4.76 2.87 13.14", "C -5.20 1.53 13.73", "C -5.69 1.66 15.18", "C -6.12 0.33 15.80", "C -6.63 0.47 17.23", "C -7.07 -0.85 17.86", "C -7.58 -0.70 19.29", "C -8.03 -2.02 19.92", "C -8.55 -1.87 21.35", "C -9.00 -3.19 21.98", "C -9.52 -3.04 23.41", "C -9.97 -4.35 24.04", "C -10.48 -4.20 25.47", "C -10.92 -5.51 26.11", "C -11.42 -5.36 27.55", "C -11.86 -6.68 28.17", "H -4.73 4.91 11.36", "H -3.04 4.59 11.82", "H -3.45 2.11 11.59", "H -5.10 2.42 11.04", "H -5.61 3.59 13.22", "H -3.96 3.30 13.77", "H -6.00 1.10 13.11", "H -4.35 0.82 13.69", "H -6.53 2.37 15.22", "H -4.88 2.11 15.80", "H -5.28 -0.39 15.77", "H -6.92 -0.12 15.17", "H -5.83 0.93 17.86", "H -7.47 1.19 17.26", "H -7.86 -1.30 17.23", "H -6.23 -1.56 17.85", "H -6.79 -0.24 19.92", "H -8.43 0.02 19.31", "H -7.18 -2.73 19.91", "H -8.81 -2.48 19.29", "H -7.76 -1.41 21.98", "H -9.40 -1.15 21.36", "H -8.15 -3.90 21.97", "H -9.79 -3.65 21.35", "H -8.73 -2.58 24.04", "H -10.37 -2.32 23.42", "H -9.12 -5.07 24.03", "H -10.76 -4.81 23.41", "H -9.69 -3.73 26.09", "H -11.33 -3.48 25.48", "H -11.72 -5.98 25.49", "H -10.08 -6.23 26.09", "H -10.63 -4.90 28.16", "H -12.27 -4.64 27.56", "H -12.23 -6.54 29.20", "H -11.02 -7.40 28.21", "H -12.66 -7.16 27.59"]}, "run_times": ["rev-vdW-DF2 relaxation of a molecule in VASP, with the learned potential PET-MAD-S choosing the steps, 2 runs (59 atoms): 527 to 528 s each on 32 vCPUs (AMD EPYC).", "single points of a molecule in VASP, in rev-vdW-DF2, optB88-vdW, BEEF-vdW (59 atoms): 360 s on 32 vCPUs (Intel Xeon).", "single points of a molecule in VASP, in r²SCAN+rVV10 (59 atoms): 431 s on 32 vCPUs (AMD EPYC).", "rev-vdW-DF2 relaxation of a molecule in VASP, with the learned potential PET-MAD-S choosing the steps (2 atoms): 160 s on 8 vCPUs (AMD EPYC).", "single points of a molecule in VASP, in rev-vdW-DF2, optB88-vdW, BEEF-vdW (2 atoms): 206 s on 8 vCPUs (AMD EPYC).", "single points of a molecule in VASP, in r²SCAN+rVV10 (2 atoms): 183 s on 8 vCPUs (AMD EPYC).", "search over packings with the learned potential PET-MAD-S and D3, 12 runs (40 to 144 atoms): 193 to 1,217 s each on 32 vCPUs (AMD EPYC, Intel Xeon).", "rev-vdW-DF2 relaxation in VASP, with the learned potential PET-MAD-S choosing the steps, 12 runs (70 to 144 atoms): 1,662 to 6,589 s each on 32 vCPUs (AMD EPYC, Intel Xeon).", "rev-vdW-DF2 relaxation in VASP, with the learned potential PET-MAD-S choosing the steps, 8 runs (12 to 28 atoms): 751 to 2,384 s each on 16 vCPUs (AMD EPYC).", "single points in VASP, in rev-vdW-DF2, optB88-vdW, BEEF-vdW, 3 runs (70 to 144 atoms): 1,801 to 6,187 s each on 32 vCPUs (AMD EPYC).", "single points in VASP, in r²SCAN+rVV10, 6 runs (12 to 144 atoms): 2,984 to 13,104 s each on 32 vCPUs (AMD EPYC, Intel Xeon).", "single points in VASP, in rev-vdW-DF2, with spin, 3 runs (70 to 144 atoms): 1,320 to 2,225 s each on 32 vCPUs (Intel Xeon).", "single points in VASP, in rev-vdW-DF2, optB88-vdW, BEEF-vdW, 3 runs (12 to 28 atoms): 3,266 to 6,246 s each on 16 vCPUs (AMD EPYC).", "search over packings with the learned potential PET-MAD-S and D3, 6 runs (22 to 70 atoms): 88 to 503 s each on 16 vCPUs (AMD EPYC, Intel Xeon)."]}